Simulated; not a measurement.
{"what": "One Ar atom of 25 eV hits AlN(0001), with NH₂ on three in four of the top Al atoms and NH₃ on the rest, along the normal, as an ion from a plasma would", "aimed_at": "point 1 of an evenly scattered sequence", "series": "Other records change one of the energy, the projectile, the angle, the aim and the surface.", "method": "Born–Oppenheimer dynamics on r²SCAN forces from plane-wave PAW DFT in VASP, at a cutoff of 400 eV, with the PAW files N_GW_new, Al_GW, H_GW and Ar_GW, the Γ point, Gaussian smearing of 0.08 eV and no dipole correction. Our script moved the atoms by velocity Verlet, with a varying time step. The slab was relaxed in r²SCAN, to forces of 0.03 eV/Å, and starts at rest, with no thermal or zero-point motion. The Ar arrives as a neutral atom with 25 eV far from the surface, and stands for an ion that has been neutralised on its way in. The atoms at the slab's back are on weak springs, with friction and a mass of at least 16 daltons, so that they take up the shock as a deep solid would. Atoms over 4.0 Å to the side of the first contact have a weaker friction, which takes up what would have spread sideways, unless the projectile has touched them or they're off their sites. Spin-polarised states are tried as atoms come loose. They're also tried every 70 steps while a bond is broken. If a trial's state is lower, and the atom or group that gains the moment is loose, that gets the difference back as motion, having been pulled back by too high a state. Otherwise the difference is lost. Whatever comes clear of the slab is taken out of the cell, and its energy is corrected for the rest of its way by calculating it and the slab apart. The run ends 60 fs after the last atom had 1 eV or was on its way out, or at a limit of time or steps. It goes on for up to 510 fs after the hardest collision while a halogen, or a projectile heavier than He, is driven in and most of the energy is potential, since it may then rebound. If a bond has changed, an atom other than H is over 2 Å from its place, or the slab has gained or lost an atom, it's then relaxed with its back held, which is a sudden quench.", "surface": "The slab was cut from the bulk crystal, with 4 bilayers, and H on three in four of the back's N atoms, which fills its bands. The lowest 2 bilayers and those H are held. The best arrangements from annealing with the learned potential PET-MAD-S were at most 0.01 eV lower in DFT. The slab is undoped, so the field of the crystal's spontaneous polarisation isn't screened by carriers. Its lowest empty level lies at its back, which narrows its gap and can take an adsorbate's electron. The cell is Al₄₈N₆₀H₃₆, over 100 Å², and 11.5 Å thick. Here only 33 atoms count as its back, and the rest are free.", "known_errors": "This is one trajectory, and no yield or mean. The first collision changes smoothly with the aim and the energy, but what leaves and what damage stays can change wholly with a shift of a few tenths of an Å, as a real surface's vibrations would bring. The surface is undamaged, where one under a plasma is soon disordered. The electrons stay in their ground state, so an ion's neutralisation energy and any heating of the electrons are left out. Along the part of its path that lies no more than 1 Å outside the slab, Lindhard and Scharff's formula puts the projectile's loss to them at 0.3 eV (1% of its energy), which is only a rough guide for so slow an atom, and ignores the slab's gap, which should lessen it. The usual cells' sizes and frictions were tested with the learned potential NEP89 and a ZBL repulsion, on 780 impacts of Ar at 25 to 75 eV on 13 surfaces, against cells of about 800 to 1,500 atoms, which for the amorphous ones were wider but no deeper. The projectile's fate was the same in 97%, and the energy that it kept differed by a mean 0.4% of the impact's. Where either cell lost an atom off its top, both lost as many in about 70%. The counts of broken bonds differed by 28% of their mean. This sort of impact hasn't been checked against measurements.", "doubts": ["Some of these results are doubtful; see the notes after them."], "depths": "Depths count down from the host's top, which is the highest atom of its own elements in the slab at rest, outside any loose molecule, and are negative above that. Bonds are judged by distance.", "first_atoms_near_the_line_of_flight_in_r²SCAN": [{"atom": "H", "depth_Å": -0.46, "off_the_line_by_Å": 0.88, "bonded_to": "1 N", "its_shortest_bond_Å": 1.02, "Bader_charge_e": 0.42}, {"atom": "H", "depth_Å": -0.3, "off_the_line_by_Å": 0.77, "bonded_to": "1 N", "its_shortest_bond_Å": 1.03, "Bader_charge_e": 0.48}, {"atom": "N", "depth_Å": 0.01, "off_the_line_by_Å": 0.3, "bonded_to": "1 Al and 2 H", "its_shortest_bond_Å": 1.02, "Bader_charge_e": -1.68}, {"atom": "Al", "depth_Å": 1.88, "off_the_line_by_Å": 0.22, "bonded_to": "4 N", "its_shortest_bond_Å": 1.87, "Bader_charge_e": 2.4}], "outcome_in_r²SCAN": "The Ar is reflected, and keeps 2.61 eV (10.5% of its energy). Nothing else leaves within 298 fs. No bond is left broken or new.", "the_trajectory_in_r²SCAN": {"fs": 298, "steps": 241, "the_projectile's_greatest_depth_Å": -0.75, "its_closest_approaches_Å": {"Al": 3.11, "H": 1.65, "N": 1.73}, "what_came_clear": [{"what": "Ar", "through": "the top", "clear_after_fs": 202, "kinetic_energy_far_away_eV": 2.61, "degrees_from_the_normal": 15, "turned_by_degrees": 165, "cost_of_the_rest_of_its_way_when_taken_out_eV": 0.02}], "greatest_kinetic_energy_of_one_of_the_slab's_atoms_eV": {"N": {"in_the_trajectory": 4.22, "from_a_head-on_collision_of_two_free_atoms": 19.22}, "Al": {"in_the_trajectory": 11.03, "from_a_head-on_collision_of_two_free_atoms": 24.06}, "H": {"in_the_trajectory": 0.7, "from_a_head-on_collision_of_two_free_atoms": 2.4}}, "where_the_energy_is_at_the_end_eV": {"the_motion_of_all_that_left": 2.61, "the_motion_of_all_that_stayed": 6.51, "potential_energy": 7.56, "taken_up_by_friction": 8.83, "lost_by_the_total's_error": -0.53}, "some_steps": {"columns": ["fs", "the projectile's depth, Å", "its kinetic energy, eV", "its nearest atom, Å", "the slab's kinetic energy, eV", "the potential energy, eV"], "rows": [[1.2, -3.35, 25.02, "H 3.02", 0.0, -0.02], [7.1, -2.7, 24.75, "H 2.41", 0.0, 0.24], [13.0, -2.06, 22.35, "H 1.90", 0.19, 2.45], [20.4, -1.39, 11.19, "N 1.73", 4.6, 9.2], [35.5, -0.78, 0.91, "H 1.65", 14.21, 9.88], [71.1, -0.93, 0.39, "H 2.27", 7.01, 17.55], [110.2, -1.51, 0.75, "H 2.21", 10.32, 12.52], [138.3, -2.13, 1.4, "H 1.99", 12.45, 8.51], [159.3, -2.73, 2.18, "H 2.40", 9.71, 9.4], [177.6, -3.34, 2.6, "H 2.52", 6.72, 11.24], [195.2, -3.95, 2.64, "H 3.21", 7.53, 9.72], [235.8, null, null, null, 8.18, 7.74], [276.6, null, null, null, 6.37, 8.35]]}}, "the_hardest_collision": {"about": "The step with the greatest force on the projectile, before anything had left. Its potential energy counts from the slab at rest and the projectile far away, and is a single point in each method on r²SCAN's structures.", "fs": 20.4, "depth_Å": -1.39, "nearest_atom": "N", "distance_Å": 1.73, "r²SCAN_force_eV_per_Å": 22.9, "the_projectile's_kinetic_energy_eV": 11.19, "potential_energy_eV": {"r²SCAN": 9.2, "r²SCAN+rVV10": 9.05, "PBEsol": 8.67, "RPBE": 9.56}, "the_methods'_spread": "0.89 eV, which is 4% of the impact's energy"}, "starting_structure": {"about": "36 atoms at and beneath the first contact, relaxed in r²SCAN. All places are in Cartesian Å, with x and y from the aim, and z from the host's top. The line of flight crosses x = y = 0 at z = 2.58.", "cell": [[-5.376, 9.311, 0.0], [-10.752, 0.0, 0.0], [0.0, 0.0, 25.5]], "r²SCAN_gap_on_these_k-points_eV": 3.45, "atoms": ["H 0.30 2.35 0.57", "H -1.95 2.03 0.53", "H -3.29 1.05 0.49", "H 0.27 -0.84 0.46", "H 2.17 -1.26 0.46", "H 0.86 -2.70 0.46", "H 0.20 4.00 0.46", "H 2.93 2.37 0.34", "H -3.26 -2.00 0.34", "H -0.56 0.52 0.30", "H 3.77 -1.22 0.30", "H 0.09 -4.10 0.30", "H -2.26 -0.62 0.28", "H 3.62 0.82 0.28", "H 1.92 0.97 0.24", "H -1.53 -2.17 0.24", "N -2.45 1.32 0.00", "N -0.03 3.12 0.00", "N 0.30 0.06 -0.01", "N 0.06 -3.12 -0.01", "N 2.94 -1.73 -0.01", "N -2.38 -1.61 -0.03", "N 2.83 1.41 -0.03", "Al -2.48 1.49 -1.85", "Al 0.18 3.06 -1.85", "Al 0.21 -0.04 -1.88", "Al 0.19 -3.14 -1.88", "Al 2.89 -1.61 -1.88", "Al -2.47 -1.60 -1.96", "Al 2.88 1.50 -1.96", "N -0.69 1.51 -2.47", "N -3.39 -0.05 -2.48", "N 1.97 3.05 -2.48", "N -0.68 -1.59 -2.51", "N 2.00 -0.06 -2.51", "N 1.98 -3.15 -2.51"]}, "notes_on_the_results": {"doubts": ["The total energy rose by up to 0.53 eV (2% of the impact's energy)."]}, "run_times": ["r²SCAN relaxation in VASP (144 atoms): 729 s on 32 vCPUs (AMD EPYC).", "single points of a free atom or molecule in VASP, in several spin states (r²SCAN) (1 atoms): 32 s on 16 vCPUs (AMD EPYC).", "a leg of a r²SCAN trajectory in VASP, 2 runs (145 atoms): 7,269 to 7,297 s each on 32 vCPUs (AMD EPYC).", "single points in VASP (r²SCAN, r²SCAN+rVV10, PBEsol, RPBE), 2 runs (144 to 145 atoms): 194 to 257 s each on 32 vCPUs (AMD EPYC).", "single points of a free atom or molecule in VASP, in several spin states (r²SCAN, r²SCAN+rVV10, PBEsol, RPBE) (1 atoms): 54 s on 16 vCPUs (AMD EPYC).", "r²SCAN single point in VASP, with Bader's charges by critic2 (144 atoms): 118 s on 32 vCPUs (AMD EPYC)."]}